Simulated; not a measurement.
{"reaction": "GeH2Cl2 + BH3 → GeH3Cl + BH2Cl", "what": "Exchange of ligands in the gas: Cl on Ge changes places with H on the B of BH3.", "about": "One reaction of two uncharged molecules in the gas. The first is a precursor for atomic layer or chemical vapour deposition, a fragment of one or the product of its earlier exchanges, and the other a co-reactant, etchant, by-product or radical that it may meet. Such reactions run where doses overlap, and are only analogues of those on a surface. The reaction was listed by rule, so the same pair may react faster in another way, and its molecules may never have been made. Each is taken as a monomer, though some, such as BH3 and many of Al's, dimerise. Formulas show which atoms are joined, and no multiple bonds.", "method": {"program": "PySCF 2.15.1, in Gaussian basis sets with density fitting. Elements beyond Kr have scalar-relativistic core potentials, and lighter ones no relativity.", "search": "The learned potential OrbMol-v2 searched each molecule's shapes, conformers and spins. It sought the path from random guesses with the bonds half made, and by drawing the free molecules together, and followed each saddle down on both sides. Isomers of one complex are taken to interconvert freely.", "structures": "The lowest few forms of each molecule and the lowest path's saddles were relaxed in ωB97X-D3(BJ), in def2-TZVP with def2-SVP on C and H. So were that path's intermediates, and the reactants' complex and the deepest one where the potential binds them by over 34 kJ/mol, in one whole spin. That functional also gave the harmonic vibrations (by finite differences), the dipoles, the Mayer bond orders and the Hirshfeld charges, whose free atoms are spherical, spin-restricted Hartree–Fock ones.", "energies": "Single points on those structures in def2-TZVPD, with no counterpoise correction. ωB97M-V is the main method, and each molecule has the spin that is lowest in it. Open shells are unrestricted, and so is a singlet saddle, pair's complex or molecule with a partly filled d shell, where ωB97X-D3(BJ) finds that lower. Those states were tested for stability only in that functional, from which the others start. The d⁰ molecules of Cr, Ru and Os were tested too, unless a doubt says otherwise, but are taken as open shells only where all four functionals prefer that by 8 kJ/mol or more, since exact exchange favours it. Other singlet molecules are restricted and untested. r²SCAN has no exact exchange, and usually puts barriers too low. Spin–orbit coupling is left out, but for the levels of free O, OH and halogen atoms, which are from separate first-order PBE0 runs in our DFT code.", "CCSD(T)": "On restricted Hartree–Fock orbitals with a frozen core, in def2-TZVPP, plus MP2's change on going to def2-QZVPP. It isn't extrapolated to a complete basis. Transition metals' outer s and p shells, and the d shells of Ga to Br and In to I, are correlated in these valence bases with no counterpoise correction, which overbinds their saddles and complexes (by up to 26 kJ/mol, or 39%, in a few tests in MP2).", "thermal_terms": "Ideal gases at 1 bar, of rigid rotors with unscaled harmonic vibrations, each in one conformer. The entropy of modes under about 100 cm⁻¹ is damped by Grimme's formula. All the methods share these terms.", "rates": "Transition-state theory from the free reactants over each saddle, with Eckart's tunnelling. That is in series with their meeting, as hard spheres 5 Å across, and with the products' parting, by detailed balance with such a meeting (or for a single product, with its falling apart at kT/h). They're forward rates, in the limit of high pressure, with any complex in a steady state. An error of 10 kJ/mol changes one eightfold at 300 °C. The shared entropies' error can be tenfold too, and isn't in the spread."}, "known_errors": ["Against measurements on small molecules, ωB97M-V missed three of our five marks. Its reaction enthalpies are off by 7 kJ/mol on average (8%) in 27 cases with no transition metal, which passed, and by 20 (24%) in 14 with one, which missed. Its 16 rates of abstraction are off threefold on average, which passed. Its 12 other rates are off twentyfold, and their changes between like cases by 106%, which missed. The worst are its only two of transition metals: Ti(NMe2)4 with NH3 is ten million times too slow, for no known reason, and Fe(CO)4 with H2, which changes spin, 20,000 times too fast. Its 20 activation energies are off by 7 kJ/mol (42%), which missed. In that order CCSD(T), which lacks that Ti case, is off by 6%, 16%, elevenfold, eightfold and 21%. Four more cases have no calculated rate. Nearly all the rates are of silanes and germanes, and none is of Mo, W, Ru, Rh or Ir, nor of an exchange between centres, a silylation, an addition to an oxo or a transfer of O.", "In 47 random cases with a rate, most of them small, a separate search from other random starts gave one over ten times higher in 1 (2%), by 300,000 times, and over ten times lower in 2.", "DFT refines only the potential's lowest saddle for a stage, unless that fails. "], "molecules": {"GeH2Cl2": {"spin": "singlet", "reacting_bonds": ["Ge–Cl 2.14 Å, order 1.05"], "charges_e": ["Ge +0.38"], "dipole_D": 2.02, "symmetry_number": 2}, "BH3": {"spin": "singlet", "reacting_bonds": ["B–H 1.20 Å, order 0.98"], "charges_e": ["B +0.18"], "dipole_D": 0.0, "symmetry_number": 6}, "GeH3Cl": {"spin": "singlet", "reacting_bonds": ["Ge–H 1.53 Å, order 0.95"], "charges_e": ["Ge +0.33"], "dipole_D": 2.04, "symmetry_number": 3}, "BH2Cl": {"spin": "singlet", "reacting_bonds": ["B–Cl 1.74 Å, order 1.32"], "charges_e": ["B +0.17"], "dipole_D": 0.64, "symmetry_number": 2}}, "reaction_enthalpy_at_298_K_kJ_mol": {"ωB97M-V": -29.5, "PW6B95-D3(BJ)": -31.5, "PBE0-D3(BJ)": -32.4, "r²SCAN-D4": -32.3, "CCSD(T)": -30.1, "range": "2.9 kJ/mol, 9% of their mean size", "signs": "agree"}, "of_which_zero_point_kJ_mol": 2.1, "reaction_entropy_at_298_K_J_mol_K": 9.6, "ωB97M-V_reaction_free_energy_at_1_bar_kJ_mol": {"100 °C": -33.1, "200 °C": -33.9, "300 °C": -34.7, "400 °C": -35.4}, "paths": [{"whole_spin": "singlet", "tries": 192, "path": "The lowest found. A lower one may exist.", "stages": [{"saddle_between": "the reactants' complex and the products' complex, by descents in DFT", "imaginary_mode_cm-1": "200i", "enthalpy_over_the_free_reactants_at_298_K_kJ_mol": {"ωB97M-V": 34.6, "PW6B95-D3(BJ)": 22.1, "PBE0-D3(BJ)": 15.2, "r²SCAN-D4": 17.7, "CCSD(T)": 40.0, "range": "24.8 kJ/mol, 96% of their mean size", "signs": "agree"}, "of_which_zero_point_kJ_mol": 12.1, "entropy_at_298_K_J_mol_K": -140.0, "parting": ["Ge–Cl 2.35 Å, order 0.58", "B–H 1.25 Å, order 0.63"], "forming": ["Ge–H 1.86 Å, order 0.31", "B–Cl 1.99 Å, order 0.71"], "other_bonds_between_the_two": ["Ge–B 2.59 Å, order 0.16"], "charge_on_the_first_reactants_atoms_e": 0.19, "structure_Å": "Cl 0.00 0.00 0.00; Ge -0.38 2.01 -1.17; H 0.54 1.85 -2.37; H 0.16 2.79 0.04; Cl -2.11 3.23 -1.62; B -1.39 -0.38 -1.36; H -1.55 0.75 -1.89; H -0.91 -1.11 -2.17; H -2.40 -0.65 -0.78"}]}], "rates": {"°C": [100, 200, 300, 400], "log10_rate_constant_cm3_per_molecule_and_s": {"ωB97M-V": [-18.6, -17.4, -16.7, -16.1], "PW6B95-D3(BJ)": [-16.8, -16.1, -15.5, -15.1], "PBE0-D3(BJ)": [-15.9, -15.3, -14.9, -14.6], "r²SCAN-D4": [-16.2, -15.6, -15.1, -14.8], "CCSD(T)": [-19.4, -18.0, -17.2, -16.5], "range": [3.5, 2.7, 2.3, 1.9]}, "ωB97M-V_log10_chance_per_collision": [-9.4, -8.3, -7.6, -7.0], "ωB97M-V_limited_at_300_°C_by": "a saddle", "ωB97M-V_tunnelling_factor_at_the_highest_saddle": [1.0, 1.0, 1.0, 1.0]}, "run_times": ["search over shapes, conformers and spins, with the learned potential OrbMol-v2, 4 runs (4 to 5 atoms): 12 to 19 s each on 4 vCPUs (AMD EPYC, Intel Xeon).", "ωB97X-D3(BJ) relaxations and vibrations, and single points in four functionals, in PySCF, 4 runs (4 to 5 atoms): 14 to 138 s each on 4 vCPUs (AMD EPYC).", "search for a reaction's path, with the learned potential OrbMol-v2, 2 runs (9 atoms): 156 to 354 s each on 16 vCPUs (AMD EPYC).", "ωB97X-D3(BJ) saddle search and vibrations, and single points in four functionals, in PySCF (9 atoms): 849 s on 8 vCPUs (AMD EPYC).", "CCSD(T) in a triple-zeta basis, and MP2 in that and a quadruple-zeta one, in PySCF (9 atoms): 190 s on 8 vCPUs (AMD EPYC).", "CCSD(T) in a triple-zeta basis, and MP2 in that and a quadruple-zeta one, in PySCF, 4 runs (4 to 5 atoms): 5 to 111 s each on 4 vCPUs (AMD EPYC)."]}